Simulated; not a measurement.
{"material": "4H SiC(11-20) on Cmcm MgTi₂O₅(110)", "family": "junctions of semiconductors and insulators", "design": {"substrate": "MgTi2O5", "film": "SiC 4H", "fit": 1}, "method": "One abrupt interface between two stoichiometric slabs in vacuum, at 0 K, with the film strained to the substrate. Indices are on the axes of each space group's standard setting. Each crystal was relaxed beforehand in r²SCAN+rVV10 in VASP. The learned potential PET-MAD ranked its faces and endings, and with D3 chose the arrangement, and but for magnetic metals and some other magnets set the film's thinning and inner displacements and each slab's far face, which DFT holds as they are. r²SCAN+rVV10 in our DFT code (PAW, 480 eV, dipole correction) relaxed up to 6 Å on each side of the interface, and the same atoms of each slab alone, for up to three pairs of endings. The values are those of the pair with the highest work of separation less the cost of its two cuts, which is the potential's less what the bare slabs gain in DFT. Band edges are those of the unstrained bulk crystals in HSE06, plus any spin–orbit shift from r²SCAN in VASP, lined up by the atoms' potentials in each slab's middle, and followed to the interface along any field there.", "check_against_measurements": {"summary": "The valence offsets were compared with published measurements on 103 pairs, whatever face was measured, and the conduction offsets on 40, many of them derived from measured gaps. They were 0.91 and 0.93 eV off (root mean square). Half of the valence offsets were within 0.38 eV, but 19 missed by over 1 eV, and the worst by 3.9 eV. Sorted afterwards, those with a face that is said to be made neutral by a partly filled plane, or with a warning of a field, did no better than predicting no change, and those with a gap of over 6 eV were about 1.2 eV off. The work and the dipole are unchecked. About a fifth of the library was added after this comparison: most of its magnets, ordered alloys and semimetals, every crystal of over 24 atoms, and those with Pr, Nd or a noble gas.", "properties": {"valence offset": {"bar": "missed, with a mean error in a change of 0.92 eV, against a bar of 0.35 and 1.76 for predicting no change", "least_change_taken_as_resolved": "0.95 eV"}, "conduction offset": {"bar": "missed, with a mean error in a change of 0.70 eV, against a bar of 0.35 and 1.42 for predicting no change", "least_change_taken_as_resolved": "0.95 eV"}}}, "known_limit": "Our DFT code often warns that a k-mesh, which is shifted off Γ, lacks the crystal's symmetry. For 107 bulk crystals with that warning, the HSE06 gaps were within 0.1 eV of VASP's. Its effect on the slabs is untested.", "warnings": ["Nothing tests how far the two crystals would react in time, or whether this interface could be grown. Other faces, endings or oxygen contents can give very different values."], "substrate": {"formula": "MgTi2O5", "space_group": "Cmcm", "lattice_lengths_A": [3.732, 9.705, 9.969], "face": "(110)", "cells_in_the_ending": 1, "outer_planes_before_relaxing": "O₂, MgTi₂O at 0.5 Å, O₂ at 0.9 Å, O₂ at 1.3 Å", "on_the_relaxed_bare_face": "each element's outermost atom lies at a depth of 0.0 Å for O, 0.4 Å for Mg and 0.7 Å for Ti", "hse06_gap_eV": 4.45, "r2scan_rvv10_gap_without_spin_orbit_coupling_eV": 3.23, "spin_orbit_coupling_included": false, "bare_ionisation_energy_eV": 7.72, "bare_electron_affinity_eV": 3.27}, "film": {"formula": "SiC", "space_group": "P6_3mc (4H)", "lattice_lengths_A": [3.074, 3.074, 10.063], "face": "(11-20)", "cells_in_the_ending": 1, "outer_planes_before_relaxing": "Si₄C₄, Si₄C₄ at 1.5 Å", "on_the_relaxed_bare_face": "each element's outermost atom lies at a depth of 0.0 Å for C and 0.2 Å for Si", "note": "The lattice lengths are the unstrained crystal's, and the bare levels the strained film's.", "hse06_gap_eV": 3.14, "r2scan_rvv10_gap_without_spin_orbit_coupling_eV": 2.57, "spin_orbit_coupling_included": false, "bare_ionisation_energy_eV": 6.45, "bare_electron_affinity_eV": 3.31}, "fit": "1 cell of SiC(11-20) on 1 of MgTi₂O₅(110), with [1-100] along [1-10], in 51.8 Å² and 192 atoms; the film is strained by −0.9% and −2.4% in the plane and +0.8% along its normal", "values": {"valence_offset_eV": 2.83, "conduction_offset_eV": 1.52, "work_of_separation_J_per_m2": 2.21, "shortest_distance_across_A": 1.7, "interface_dipole_eV": 1.56, "alignment": "staggered (type II), with the lower conduction edge in MgTi₂O₅ and the higher valence edge in SiC"}, "standard_errors": {}, "definitions": {"valence_offset_eV": "The film's valence edge less the substrate's.", "conduction_offset_eV": "The film's conduction edge less the substrate's.", "work_of_separation_J_per_m2": "The energy to part the interface into two relaxed slabs, with the film still strained.", "shortest_distance_across_A": "The shortest distance between an atom of the substrate and one of the film.", "interface_dipole_eV": "How far joining raises the film's levels against the substrate's, from where a common vacuum level puts them."}, "search": ["the learned potential PET-MAD, with D3's dispersion, relaxed 32 placings, and has a work of separation of 2.36 J/m² for this one", "MgTi₂O₅ ends, before relaxing and in one cell of its face, in O₂, MgTi₂O at 0.5 Å, O₂ at 0.9 Å, O₂ at 1.3 Å", "SiC ends, before relaxing and in one cell of its face, in Si₄C₄, Si₄C₄ at 1.5 Å"], "other_endings": [], "bonding": "shortest distance across 1.70 Å (Si–O, the film's atom first); contacts within 1.17 times their covalent radii and 0.7 Å of both atoms' shortest: Si–O 5.8 per nm² at 1.70–1.74 Å, C–Ti 3.9 per nm² at 2.13–2.23 Å, C–Mg 1.9 per nm² at 2.17 Å, Si–Mg 1.9 per nm² at 2.76 Å", "structure": {"cell_A": [[5.199, 0.0, 0.0], [0.0, 9.969, 0.0], [0.0, 0.0, 51.2]], "symbols": "O O O Mg Ti Ti O O O O Ti Ti Mg O O O O O O Mg Ti Ti O O O O Ti Ti Mg O O O O O O Mg Ti Ti O O O O Ti Ti Mg O O O O O O Mg Ti Ti O O O O Ti Ti Mg O O O O O O Mg Ti Ti O O O O Ti Ti Mg O O O O O O Mg Ti Ti O O O O Ti Ti Mg O O O Si Si Si Si C C C C Si Si Si Si C C C C Si Si Si Si C C C C Si Si Si Si C C C C Si Si Si Si C C C C Si Si Si Si C C C C Si Si Si Si C C C C Si Si Si Si C C C C Si Si Si Si C C C C Si Si Si Si C C C C Si Si Si Si C C C C Si Si Si Si C C C C", "substrate_atoms": 96, "positions_from_the_learned_potential_A": [[4.05, 9.41, 6.56], [4.04, 5.54, 6.56], [4.89, 2.49, 6.78], [4.97, 7.48, 6.96], [0.21, 4.3, 7.24], [0.21, 0.69, 7.24], [1.19, 8.85, 7.22], [1.19, 6.1, 7.21], [1.95, 1.11, 7.76], [1.95, 3.88, 7.76], [2.77, 5.63, 7.94], [2.77, 9.32, 7.94], [3.24, 2.49, 8.29], [3.5, 7.48, 8.34], [4.42, 0.7, 8.75], [4.42, 4.29, 8.75], [2.53, 9.38, 9.97], [2.53, 5.58, 9.97], [3.37, 2.49, 10.34], [3.56, 7.48, 10.36], [4.14, 4.32, 10.67], [4.14, 0.66, 10.67], [4.94, 8.84, 10.91], [4.94, 6.11, 10.91], [0.56, 1.13, 11.31], [0.56, 3.86, 11.31], [1.36, 5.65, 11.54], [1.36, 9.3, 11.54], [1.94, 2.49, 11.76], [2.13, 7.48, 11.84], [3.0, 0.62, 12.17], [3.0, 4.36, 12.17], [1.18, 9.35, 13.47], [1.18, 5.61, 13.47], [2.04, 2.49, 13.8], [2.24, 7.48, 13.88], [2.81, 4.32, 14.1], [2.81, 0.67, 14.1], [3.59, 8.84, 14.4], [3.59, 6.12, 14.4], [4.44, 1.13, 14.72], [4.44, 3.85, 14.72], [0.03, 5.65, 15.02], [0.03, 9.3, 15.02], [0.6, 2.49, 15.25], [0.79, 7.48, 15.32], [1.66, 0.62, 15.65], [1.66, 4.36, 15.65], [5.04, 9.35, 16.95], [5.04, 5.61, 16.95], [0.7, 2.49, 17.28], [0.9, 7.48, 17.36], [1.47, 4.32, 17.58], [1.47, 0.67, 17.58], [2.25, 8.84, 17.88], [2.25, 6.12, 17.88], [3.1, 1.13, 18.21], [3.1, 3.85, 18.21], [3.89, 5.65, 18.51], [3.89, 9.3, 18.51], [4.46, 2.49, 18.73], [4.65, 7.48, 18.8], [0.32, 0.62, 19.14], [0.32, 4.36, 19.14], [3.7, 9.35, 20.43], [3.7, 5.61, 20.43], [4.56, 2.49, 20.77], [4.76, 7.48, 20.84], [0.13, 4.31, 21.03], [0.15, 0.66, 21.03], [0.93, 8.83, 21.37], [0.91, 6.11, 21.36], [1.75, 1.12, 21.74], [1.73, 3.86, 21.74], [2.54, 5.67, 21.98], [2.56, 9.28, 21.99], [3.11, 2.49, 22.21], [3.34, 7.49, 22.25], [4.17, 0.61, 22.59], [4.12, 4.35, 22.59], [2.47, 9.25, 23.99], [2.39, 5.76, 23.94], [3.34, 2.45, 24.29], [3.57, 7.5, 24.28], [4.05, 4.36, 24.46], [4.13, 0.59, 24.47], [4.98, 8.85, 24.66], [4.84, 6.08, 24.64], [0.59, 1.13, 25.05], [0.51, 3.83, 24.98], [1.18, 5.6, 25.46], [1.3, 9.36, 25.55], [1.89, 2.53, 25.53], [1.4, 7.48, 26.21], [3.18, 0.16, 26.21], [2.91, 4.62, 26.09], [3.38, 1.88, 44.39], [2.97, 6.86, 44.39], [1.6, 9.37, 44.37], [4.76, 4.39, 44.36], [3.16, 0.15, 44.64], [3.19, 5.14, 44.64], [1.4, 7.65, 44.56], [4.95, 2.66, 44.57], [0.62, 2.01, 43.09], [0.54, 7.0, 43.08], [4.01, 9.48, 43.11], [2.34, 4.5, 43.11], [0.55, 0.15, 43.06], [0.6, 5.14, 43.05], [4.0, 7.62, 43.06], [2.35, 2.63, 43.06], [3.2, 2.0, 41.49], [3.15, 6.99, 41.49], [1.42, 9.48, 41.48], [4.93, 4.49, 41.48], [3.17, 0.13, 41.52], [3.18, 5.12, 41.52], [1.4, 7.6, 41.5], [4.96, 2.62, 41.51], [0.59, 2.01, 39.95], [0.56, 6.99, 39.95], [4.02, 9.48, 39.96], [2.33, 4.5, 39.96], [0.57, 0.14, 39.95], [0.58, 5.12, 39.95], [4.01, 7.61, 39.95], [2.34, 2.62, 39.96], [3.19, 2.01, 38.41], [3.17, 6.99, 38.41], [1.43, 9.48, 38.41], [4.93, 4.5, 38.41], [3.18, 0.14, 38.41], [3.18, 5.12, 38.41], [1.42, 7.6, 38.41], [4.94, 2.62, 38.41], [0.59, 2.01, 36.86], [0.57, 6.99, 36.86], [4.03, 9.48, 36.86], [2.33, 4.5, 36.86], [0.58, 0.14, 36.86], [0.58, 5.12, 36.86], [4.02, 7.6, 36.86], [2.34, 2.62, 36.86], [3.19, 2.01, 35.31], [3.17, 6.99, 35.31], [1.43, 9.48, 35.31], [4.93, 4.5, 35.31], [3.18, 0.14, 35.31], [3.18, 5.12, 35.31], [1.42, 7.6, 35.31], [4.94, 2.62, 35.31], [0.59, 2.01, 33.76], [0.57, 6.99, 33.76], [4.03, 9.48, 33.76], [2.33, 4.5, 33.76], [0.58, 0.14, 33.76], [0.58, 5.12, 33.76], [4.02, 7.6, 33.76], [2.34, 2.62, 33.76], [3.18, 2.0, 32.22], [3.17, 6.99, 32.2], [1.42, 9.48, 32.21], [4.94, 4.5, 32.19], [3.17, 0.13, 32.21], [3.19, 5.12, 32.21], [1.42, 7.6, 32.22], [4.92, 2.63, 32.23], [0.58, 2.01, 30.71], [0.57, 6.99, 30.66], [4.01, 9.46, 30.65], [2.35, 4.5, 30.65], [0.56, 0.14, 30.66], [0.6, 5.11, 30.64], [4.02, 7.59, 30.67], [2.33, 2.62, 30.68], [3.15, 1.98, 29.12], [3.2, 7.01, 29.05], [1.41, 9.45, 29.12], [4.98, 4.53, 29.02], [3.14, 0.13, 29.11], [3.24, 5.12, 29.1], [1.44, 7.61, 29.15], [4.88, 2.63, 29.15], [0.71, 1.81, 27.93], [0.51, 7.05, 27.64], [3.98, 9.44, 27.56], [2.32, 4.43, 27.66], [0.53, 0.08, 27.55], [0.68, 5.21, 27.54], [4.04, 7.66, 27.59], [2.23, 2.62, 27.67]], "relaxed_positions_A": [[4.05, 9.41, 6.56], [4.04, 5.54, 6.56], [4.89, 2.49, 6.78], [4.97, 7.48, 6.96], [0.21, 4.3, 7.24], [0.21, 0.69, 7.24], [1.19, 8.85, 7.22], [1.19, 6.1, 7.21], [1.95, 1.11, 7.76], [1.95, 3.88, 7.76], [2.77, 5.63, 7.94], [2.77, 9.32, 7.94], [3.24, 2.49, 8.29], [3.5, 7.48, 8.34], [4.42, 0.7, 8.75], [4.42, 4.29, 8.75], [2.53, 9.38, 9.97], [2.53, 5.58, 9.97], [3.37, 2.49, 10.34], [3.56, 7.48, 10.36], [4.14, 4.32, 10.67], [4.14, 0.66, 10.67], [4.94, 8.84, 10.91], [4.94, 6.11, 10.91], [0.56, 1.13, 11.31], [0.56, 3.86, 11.31], [1.36, 5.65, 11.54], [1.36, 9.3, 11.54], [1.94, 2.49, 11.76], [2.13, 7.48, 11.84], [3.0, 0.62, 12.17], [3.0, 4.36, 12.17], [1.18, 9.35, 13.47], [1.18, 5.61, 13.47], [2.04, 2.49, 13.8], [2.24, 7.48, 13.88], [2.81, 4.32, 14.1], [2.81, 0.67, 14.1], [3.59, 8.84, 14.4], [3.59, 6.12, 14.4], [4.44, 1.13, 14.72], [4.44, 3.85, 14.72], [0.03, 5.65, 15.02], [0.03, 9.3, 15.02], [0.6, 2.49, 15.25], [0.79, 7.48, 15.32], [1.66, 0.62, 15.65], [1.66, 4.36, 15.65], [5.04, 9.35, 16.95], [5.04, 5.61, 16.95], [0.7, 2.49, 17.28], [0.9, 7.48, 17.36], [1.47, 4.32, 17.58], [1.47, 0.67, 17.58], [2.25, 8.84, 17.88], [2.25, 6.12, 17.88], [3.1, 1.13, 18.21], [3.1, 3.85, 18.21], [3.89, 5.65, 18.51], [3.89, 9.3, 18.51], [4.46, 2.49, 18.73], [4.65, 7.48, 18.8], [0.32, 0.62, 19.14], [0.32, 4.36, 19.14], [3.7, 9.35, 20.43], [3.7, 5.61, 20.43], [4.56, 2.49, 20.77], [4.76, 7.48, 20.84], [0.13, 4.32, 21.05], [0.14, 0.66, 21.06], [0.93, 8.84, 21.37], [0.91, 6.11, 21.36], [1.75, 1.12, 21.75], [1.73, 3.86, 21.75], [2.53, 5.67, 22.01], [2.55, 9.29, 22.01], [3.12, 2.48, 22.22], [3.33, 7.49, 22.25], [4.17, 0.61, 22.59], [4.13, 4.35, 22.59], [2.47, 9.24, 23.98], [2.39, 5.75, 23.94], [3.34, 2.46, 24.29], [3.58, 7.5, 24.28], [4.05, 4.36, 24.48], [4.14, 0.59, 24.51], [4.98, 8.86, 24.64], [4.85, 6.09, 24.65], [0.59, 1.15, 25.06], [0.5, 3.83, 24.99], [1.17, 5.59, 25.49], [1.3, 9.36, 25.57], [1.89, 2.54, 25.54], [1.4, 7.51, 26.22], [3.19, 0.15, 26.21], [2.93, 4.62, 26.1], [3.4, 1.88, 44.41], [2.98, 6.86, 44.41], [1.61, 9.37, 44.39], [4.77, 4.39, 44.39], [3.18, 0.15, 44.66], [3.21, 5.14, 44.66], [1.41, 7.65, 44.59], [4.97, 2.66, 44.59], [0.63, 2.01, 43.11], [0.55, 7.0, 43.11], [4.03, 9.48, 43.13], [2.36, 4.5, 43.13], [0.56, 0.15, 43.08], [0.62, 5.14, 43.08], [4.02, 7.62, 43.09], [2.36, 2.63, 43.09], [3.22, 2.0, 41.51], [3.16, 6.99, 41.51], [1.44, 9.48, 41.51], [4.95, 4.49, 41.51], [3.19, 0.13, 41.54], [3.19, 5.12, 41.54], [1.41, 7.6, 41.53], [4.97, 2.62, 41.53], [0.61, 2.01, 39.98], [0.58, 6.99, 39.98], [4.04, 9.48, 39.98], [2.35, 4.5, 39.99], [0.59, 0.14, 39.98], [0.6, 5.12, 39.97], [4.03, 7.61, 39.98], [2.36, 2.62, 39.98], [3.2, 2.01, 38.43], [3.18, 6.99, 38.43], [1.44, 9.48, 38.43], [4.94, 4.5, 38.43], [3.19, 0.14, 38.43], [3.19, 5.12, 38.43], [1.43, 7.6, 38.43], [4.95, 2.62, 38.43], [0.6, 2.01, 36.88], [0.58, 6.99, 36.88], [4.04, 9.48, 36.88], [2.34, 4.5, 36.88], [0.59, 0.14, 36.88], [0.59, 5.12, 36.88], [4.03, 7.6, 36.88], [2.35, 2.62, 36.88], [3.2, 2.01, 35.33], [3.18, 6.99, 35.33], [1.44, 9.48, 35.33], [4.94, 4.5, 35.33], [3.19, 0.14, 35.33], [3.19, 5.12, 35.33], [1.43, 7.6, 35.33], [4.95, 2.62, 35.33], [0.6, 2.01, 33.78], [0.58, 6.99, 33.78], [4.04, 9.48, 33.78], [2.34, 4.5, 33.78], [0.59, 0.14, 33.78], [0.59, 5.12, 33.78], [4.03, 7.6, 33.78], [2.35, 2.62, 33.78], [3.19, 2.0, 32.24], [3.19, 6.99, 32.23], [1.44, 9.48, 32.24], [4.95, 4.5, 32.22], [3.19, 0.13, 32.23], [3.2, 5.12, 32.23], [1.43, 7.6, 32.24], [4.94, 2.63, 32.25], [0.6, 2.01, 30.73], [0.59, 6.99, 30.69], [4.03, 9.46, 30.68], [2.37, 4.5, 30.68], [0.58, 0.14, 30.68], [0.62, 5.11, 30.66], [4.03, 7.59, 30.69], [2.34, 2.62, 30.7], [3.16, 1.99, 29.14], [3.21, 7.01, 29.07], [1.43, 9.45, 29.14], [5.0, 4.53, 29.05], [3.17, 0.14, 29.13], [3.25, 5.13, 29.12], [1.46, 7.6, 29.16], [4.89, 2.64, 29.16], [0.71, 1.82, 27.93], [0.53, 7.06, 27.65], [4.0, 9.44, 27.59], [2.35, 4.43, 27.68], [0.56, 0.08, 27.56], [0.69, 5.21, 27.54], [4.04, 7.65, 27.6], [2.25, 2.63, 27.68]], "largest_force_eV_per_A": 0.028}, "run_times": ["structure search with the learned potential PET-MAD and D3 (192 atoms): 585 s on 16 vCPUs (AMD EPYC).", "r²SCAN+rVV10 potentials and edges of a bulk crystal in our DFT code, 2 runs (8 to 16 atoms): 9 to 15 s each on 16 vCPUs (AMD EPYC, Intel Xeon).", "HSE06 band edges of a bulk crystal in our DFT code, 2 runs (8 to 16 atoms): 6 to 21 s each on 16 vCPUs (AMD EPYC, Intel Xeon).", "r²SCAN+rVV10 relaxation of a slab in our DFT code, 3 runs (96 to 192 atoms): 78 to 660 s each on 16 vCPUs (Intel Xeon).", "r²SCAN+rVV10 single point of a slab in our DFT code, 3 runs (96 to 192 atoms): 31 to 187 s each on 16 vCPUs (Intel Xeon)."]}